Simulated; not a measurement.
{"property": "cleavage with guests", "host": "Ru", "host_structure": "hcp", "plane": "(0 0 0 1)", "guest": "Nb on Ru sites", "coverage": "3.95 per nm², which is 1 in 4 of the plane's own cells", "series": ["The cleavage of hcp Ru on (0 0 0 1), with guests on Ru sites, 1 in 4 cells", "The cleavage of hcp Ru on (0 0 0 1), with Nb on Ru sites"], "definition": "The guests lie in an ordered sheet at the cut. The work of separation is the energy to part the crystal at a cut, per unit area, and so is the sum of the two new faces' energies. The rigid one moves the two sides apart with no atom relaxed, and the traction is its slope with the opening. The relaxed work's change for each guest is the guest's energy on the new face less that in the crystal, which is the segregation energy in Rice and Wang's theory of embrittlement. A negative one weakens the crystal. The number of guests is fixed, as in a fast fracture, and every cell is neutral. The relaxed work takes them from their lowest form in the crystal to their lowest on a face, and the rigid one parts the crystal as it has relaxed around them. The rigid values are those of one cut. The cut one layer further along, or one that leaves the guests on the other half, can be weaker. Other defects of the same atoms in the crystal, such as an interstitial guest beside a vacancy, weren't searched, and may be lower. The z axis is the plane's normal, so a slab's upper face is (0 0 0 1).", "method": "r²SCAN in VASP 6.6.1 (a patched build), on 32 sites that are 17.0 Å thick, in a cell of 5.41 × 5.41 Å at 60°, with about 12.5 Å of vacuum once they're apart. The learned potential PET-MAD ranked the plane's cuts, of which r²SCAN's lowest was taken, and searched the clean faces for a reconstruction in this cell. It then relaxed the guest from the faces' outermost Ru sites, and from each sort of Ru site in the crystal, in 22 relaxations. r²SCAN relaxed the lowest forms, and every value and structure here is DFT's. In the crystal the plane's lattice and the cell's lean were held, and its height relaxed on the coarser mesh, so the traction at no opening isn't quite zero. Moments were tried with the guest in the crystal and on a face. In the guest's relaxations, the host's own atoms were given moments only on a face whose clean form has some. Proposed forms in which a layer peels off, or a whole dense plane of a clean face slides onto other sites, were left out, since in a metastable crystal they begin another phase. The slab's middle, with 8 of its atoms, was held as in the crystal. The rest was relaxed on 25 k-points, and the energy is on 75 k-points, with Methfessel–Paxton smearing of 0.16 eV and, where its faces differ, a dipole correction. A relaxation had that only if the slab has a gap and its two vacuum levels differ by over 1 eV. The closed cell has the same points in the plane, and its cut was opened by lengthening its third vector, with fewer points along that as it opens, which can move the curve's tail by up to 3% of the work. All values are from plane waves to 600 eV and the PAW datasets Ru_sv_GW and Nb_sv_GW. Stresses were corrected for the basis's Pulay stress. Moments, parallel on each face, were tried on any d elements among the atoms that lose bonds. A magnetic state is given if it's over 4 meV lower, so where moments are just setting in, a traction can be too high by a few per cent of the peak. PBEsol, RPBE and r²SCAN+rVV10 repeated the key energies, and the traction at r²SCAN's peak, as single points on its structures, strained to their own lattices, but for r²SCAN+rVV10, which is on r²SCAN's. The other functionals had the starting moments of r²SCAN's magnetic states, and tried no others. Bader's charges are from critic2. Neighbours are listed out to 3.22 Å, or to 1.22 times the nearest one's distance if that is more, and gaps are those on the k-mesh. There is no spin–orbit coupling, zero-point motion or temperature.", "known_errors": "On the cases calculated so far, the main method missed its check against published measurements, most of them taken from abstracts or at second hand: against solutes' measured enthalpies of segregation to elements' surfaces, the sign was right in 63 of 69. The size was off by 85% (0.33 eV) at the median of 30, and typically 1.7 times the measured one, and the order was right in 87% of the pairs whose measurements differ by over 30%. In a few tests, a finer k-mesh, a thicker slab or single points in a second code, our DFT code, moved a guest's change in the relaxed work by about 0.01 eV, or under 1% of its cell's work. A harder search of 9 random cases moved none by over 0.01 eV. Those forms are included, but a face, or a guest on a site, may have a lower one too. The changes in the rigid work and the traction depend far more on the guest's form, and on how it lies to the cut: with N in AlN, two equally low forms give the first as 0.0 and −1.0 eV. ", "change_in_the_relaxed_work_eV_per_guest": {"r2SCAN": -0.2, "PBEsol": -0.26, "RPBE": -0.13, "r2SCAN+rVV10": -0.22}, "agreement_on_that_change": "The methods agree on the sign. They span 0.13 eV, or 64% of their mean size.", "change_in_the_relaxed_work_percent": {"r2SCAN": -2.2, "PBEsol": -2.7, "RPBE": -1.6, "r2SCAN+rVV10": -2.1}, "change_in_the_rigid_work_eV_per_guest": {"r2SCAN": -0.16, "PBEsol": -0.2, "RPBE": -0.08, "r2SCAN+rVV10": -0.19}, "change_in_the_peak_traction_percent": {"r2SCAN": -3.7, "PBEsol": -3.7, "RPBE": -3.4, "r2SCAN+rVV10": -3.7}, "agreement_on_the_traction's_change": "The methods agree on the sign. They span 0.3 percentage points, or 8% of their mean size.", "relaxed_work_of_separation_J_per_m2": {"with_guests": {"r2SCAN": 5.61, "PBEsol": 5.96, "RPBE": 4.79, "r2SCAN+rVV10": 6.39}, "clean": {"r2SCAN": 5.74, "PBEsol": 6.12, "RPBE": 4.87, "r2SCAN+rVV10": 6.53}}, "peak_traction_GPa": {"with_guests": {"r2SCAN": 38.1, "PBEsol": 40.5, "RPBE": 33.7, "r2SCAN+rVV10": 40.4}, "clean": {"r2SCAN": 39.6, "PBEsol": 42.1, "RPBE": 34.9, "r2SCAN+rVV10": 42.0}}, "cut": {"bonds_broken_in_the_cell": "12 Ru–Ru of 2.64 Å", "outermost_atoms": "4 Ru on both faces", "gap_between_its_atomic_planes_ang": 2.13}, "perfect_crystal_r2SCAN": {"space_group": "P6_3/mmc (194)", "conventional_cell_to_which_the_indices_refer": {"a_ang": 2.704, "c_ang": 4.26, "gamma": 120.0}, "atoms": [{"element": "Ru", "neighbours_ang": "6 Ru at 2.641, 6 Ru at 2.704", "bader_charge_e": 0.0}]}, "guest_in_the_crystal_r2SCAN": {"distance_from_the_cut's_middle_ang": 1.1, "neighbours_ang": "12 Ru at 2.704", "bader_charge_e": 1.31, "expansion_along_the_normal_on_the_coarser_mesh_ang": 0.05, "that_on_the_finer_mesh_estimated_from_its_remaining_stress_ang": 0.1, "starts_on_the_coarser_mesh": [{"start": "one of the search's", "ended": "as the one given"}], "structure": {"cell_ang": [[5.408, 0.0, 0.0], [2.704, 4.684, 0.0], [0.0, 0.0, 17.089]], "atoms_ang": ["Ru -1.352 -0.802 1.125", "Ru -1.352 0.781 3.210", "Ru -1.352 -0.779 5.354", "Ru -1.352 0.781 7.476", "Ru -1.352 -0.779 9.599", "Ru -1.352 0.781 11.743", "Ru -1.352 -0.802 13.827", "Ru 0.019 1.572 1.125", "Ru -0.016 3.132 3.239", "Ru -0.001 1.561 5.354", "Ru -0.003 3.124 7.476", "Ru -0.001 1.561 9.599", "Ru -0.016 3.132 11.714", "Ru 0.019 1.572 13.827", "Ru -0.009 3.128 16.020", "Ru 1.352 -0.781 1.063", "Ru 1.352 0.762 3.239", "Ru 1.352 -0.781 5.353", "Ru 1.352 0.777 7.476", "Ru 1.352 -0.781 9.600", "Ru 1.352 0.762 11.714", "Ru 1.352 -0.781 13.890", "Ru 1.352 0.770 16.020", "Ru 2.686 1.572 1.125", "Ru 2.721 3.132 3.239", "Ru 2.705 1.561 5.354", "Ru 2.707 3.124 7.476", "Ru 2.705 1.561 9.599", "Ru 2.721 3.132 11.714", "Ru 2.686 1.572 13.827", "Ru 2.714 3.128 16.020", "Nb -1.352 0.781 16.020"]}}, "guest_on_a_face_r2SCAN": {"face": "upper", "height_over_the_host's_outermost_atom_ang": 0.09, "neighbours_ang": "3 Ru at 2.670, 6 Ru at 2.706", "bader_charge_e": 1.16, "work_function_eV": {"upper_face": 4.89, "lower_face": 4.98}, "starts_on_the_coarser_mesh": [{"start": "one of the search's", "ended": "as the one given"}], "structure": {"cell_ang": [[5.408, 0.0, 0.0], [2.704, 4.684, 0.0], [0.0, 0.0, 27.4]], "atoms_ang": ["Ru -1.351 -0.782 6.336", "Ru -1.351 0.780 8.382", "Ru -1.351 -0.782 10.517", "Ru -1.351 0.780 12.641", "Ru -1.351 -0.781 14.771", "Ru -1.351 0.780 16.903", "Ru -1.351 -0.770 19.021", "Ru 0.002 1.562 6.336", "Ru 0.000 3.123 8.375", "Ru 0.002 1.562 10.517", "Ru 0.001 3.122 12.641", "Ru 0.001 1.561 14.771", "Ru -0.016 3.132 16.880", "Ru -0.008 1.556 19.021", "Ru -0.006 3.127 21.109", "Ru 1.353 -0.781 6.342", "Ru 1.353 0.779 8.375", "Ru 1.353 -0.781 10.520", "Ru 1.353 0.780 12.641", "Ru 1.353 -0.781 14.771", "Ru 1.353 0.761 16.880", "Ru 1.353 -0.781 19.077", "Ru 1.353 0.772 21.109", "Ru 2.704 1.562 6.336", "Ru 2.706 3.123 8.375", "Ru 2.704 1.562 10.517", "Ru 2.705 3.122 12.641", "Ru 2.705 1.561 14.771", "Ru 2.722 3.132 16.880", "Ru 2.715 1.556 19.021", "Ru 2.713 3.127 21.109", "Nb -1.351 0.780 21.195"]}}, "clean_slab_r2SCAN": {"work_function_eV": 4.99, "largest_move_from_the_crystal's_sites_ang": 0.09}, "rigid_opening_with_guests_r2SCAN": {"columns": ["opening_ang", "energy_J_per_m2", "traction_GPa"], "rows": ["0 | 0.0 | -0.77", "0.25 | 0.447 | 30.6", "0.45 | 1.142 | 37.5", "0.55 | 1.519 | 38.1", "0.65 | 1.897 | 37.7", "0.9 | 2.793 | 33.7", "1.4 | 4.179 | 21.8", "2.2 | 5.294 | 7.87", "apart | 5.817 | –"]}, "rigid_opening_clean_r2SCAN": {"columns": ["opening_ang", "energy_J_per_m2", "traction_GPa"], "rows": ["0 | 0.0 | 0.15", "0.25 | 0.514 | 33.9", "0.45 | 1.261 | 39.5", "0.5 | 1.456 | 39.6", "0.65 | 2.04 | 38.6", "0.9 | 2.95 | 34.0", "1.4 | 4.334 | 21.6", "2.2 | 5.421 | 7.57", "apart | 5.916 | –"]}, "run_times": ["r²SCAN relaxation of the crystal, in VASP (2 atoms): 491 s on 16 vCPUs (AMD EPYC).", "a search of cuts and their faces on the learned potential PET-MAD (8 atoms): 147 s on 16 vCPUs (AMD EPYC).", "r²SCAN relaxation of a slab, in VASP (8 atoms): 353 s on 16 vCPUs (AMD EPYC).", "r²SCAN trial of moments, in VASP (8 atoms): 485 s on 16 vCPUs (AMD EPYC).", "r²SCAN relaxation of a slab, from a shake, in VASP (8 atoms): 817 s on 16 vCPUs (AMD EPYC).", "a search of faces in a wider cell on the learned potential PET-MAD (32 atoms): 318 s on 16 vCPUs (AMD EPYC).", "r²SCAN relaxation of a slab, in VASP, 2 runs (32 atoms): 569 to 951 s each on 32 vCPUs (AMD EPYC).", "r²SCAN trial of moments, in VASP, 3 runs (32 atoms): 1,116 to 3,075 s each on 32 vCPUs (AMD EPYC).", "r²SCAN relaxation of a slab, from a shake, in VASP (32 atoms): 7,187 s on 32 vCPUs (AMD EPYC).", "a search of a guest's sites on the learned potential PET-MAD (32 atoms): 130 s on 16 vCPUs (AMD EPYC).", "r²SCAN single point of the closed cell, in VASP, 3 runs (32 atoms): 388 to 1,074 s each on 32 vCPUs (AMD EPYC, Intel Xeon).", "r²SCAN single point of a slab, in VASP, 4 runs (32 atoms): 1,122 to 4,850 s each on 32 vCPUs (AMD EPYC).", "r²SCAN single point of a partly opened cut, in VASP, 14 runs (32 atoms): 675 to 1,637 s each on 32 vCPUs (AMD EPYC, Intel Xeon).", "PBEsol relaxation of the crystal, in VASP (2 atoms): 73 s on 16 vCPUs (AMD EPYC).", "PBEsol single point of the closed cell, in VASP, 2 runs (32 atoms): 603 to 638 s each on 32 vCPUs (AMD EPYC).", "PBEsol single point of a slab, in VASP, 4 runs (32 atoms): 513 to 856 s each on 32 vCPUs (AMD EPYC).", "PBEsol single point of a partly opened cut, in VASP, 2 runs (32 atoms): 635 to 737 s each on 32 vCPUs (AMD EPYC).", "RPBE relaxation of the crystal, in VASP (2 atoms): 80 s on 16 vCPUs (AMD EPYC).", "RPBE single point of the closed cell, in VASP, 2 runs (32 atoms): 591 to 699 s each on 32 vCPUs (AMD EPYC).", "RPBE single point of a slab, in VASP, 4 runs (32 atoms): 513 to 914 s each on 32 vCPUs (AMD EPYC).", "RPBE single point of a partly opened cut, in VASP, 2 runs (32 atoms): 602 to 788 s each on 32 vCPUs (AMD EPYC, Intel Xeon).", "r²SCAN+rVV10 single point of the closed cell, in VASP, 2 runs (32 atoms): 766 to 1,161 s each on 32 vCPUs (AMD EPYC).", "r²SCAN+rVV10 single point of a slab, in VASP, 4 runs (32 atoms): 769 to 1,695 s each on 32 vCPUs (AMD EPYC).", "r²SCAN+rVV10 single point of a partly opened cut, in VASP, 2 runs (32 atoms): 1,291 to 1,469 s each on 32 vCPUs (Intel Xeon).", "r²SCAN relaxation of the crystal with its guest, in VASP (32 atoms): 2,127 s on 32 vCPUs (AMD EPYC)."]}